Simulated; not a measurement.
{"formula": "LaCu3Ga2", "space_group": "Cmmm", "property": "Bader charges", "method": {"name": "r²SCAN, with Bader's analysis of the density", "program": "our DFT code", "known_error": "In our tests on over 100 crystals, our DFT code's and VASP's mean charges of an element differed by 0.01 e in the median, and by about 0.3 e at most, in perchlorates, where our DFT code's match a calculation with all the electrons."}, "notes": ["A Bader charge is not an oxidation state: in a salt it's usually smaller, and in an alloy it also counts how the atoms share the space.", "Our own script averages the atoms' charges, and gives any maximum of the density on a bond between two like atoms of a non-metal or metalloid to those atoms.", "Electrons between the atoms, as in an electride, count as an atom's unless the density has a maximum there."], "values": {"mean_charges_e": {"La": 1.44, "Cu": -0.33, "Ga": -0.23}, "mean_basin_volumes_Å3": {"La": 21.2, "Cu": 14.6, "Ga": 17.3}}, "structure": {"cell": {"a": 5.331, "b": 8.961, "c": 4.175}, "sites": [["La", "2a", 0, 0, 0], ["Cu", "2c", 0.5, 0, 0.5], ["Cu", "4i", 0, 0.3396, 0], ["Ga", "4f", 0.25, 0.25, 0.5]], "relaxed_in": "r²SCAN", "starting_structure": "a guess, made by putting other elements into another crystal's structure, and relaxing or resizing it with learned potentials"}, "ground_state": {"method": "r²SCAN", "program": "our DFT code", "energy_above_hull_meV_per_atom": 14, "magnetic_order": "none"}, "run_times": {"this_property": ["Our DFT code, r²SCAN single point with Bader charges (6 atoms, 864 k-points): 27 s on 4 vCPUs (AMD EPYC)."]}}